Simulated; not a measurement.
{"material": "P6₃/mmc InSe(0001) on P-4m2 AlInAs₂(100) [zincblende (110)]", "family": "junctions of semiconductors and insulators", "design": {"substrate": "AlInAs2", "film": "InSe", "fit": 1}, "method": "One abrupt interface between two stoichiometric slabs in vacuum, at 0 K, with the film strained to the substrate. Indices are on the axes of each space group's standard setting. Each crystal was relaxed beforehand in r²SCAN+rVV10 in VASP. The learned potential PET-MAD ranked its faces and endings, and with D3 chose the arrangement, and but for magnetic metals and some other magnets set the film's thinning and inner displacements and each slab's far face, which DFT holds as they are. r²SCAN+rVV10 in our DFT code (PAW, 480 eV, dipole correction) relaxed up to 6 Å on each side of the interface, and the same atoms of each slab alone, for up to three pairs of endings. The values are those of the pair with the highest work of separation less the cost of its two cuts, which is the potential's less what the bare slabs gain in DFT. Band edges are those of the unstrained bulk crystals in HSE06, plus any spin–orbit shift from r²SCAN in VASP, lined up by the atoms' potentials in each slab's middle, and followed to the interface along any field there.", "check_against_measurements": {"summary": "The valence offsets were compared with published measurements on 103 pairs, whatever face was measured, and the conduction offsets on 40, many of them derived from measured gaps. They were 0.91 and 0.93 eV off (root mean square). Half of the valence offsets were within 0.38 eV, but 19 missed by over 1 eV, and the worst by 3.9 eV. Sorted afterwards, those with a face that is said to be made neutral by a partly filled plane, or with a warning of a field, did no better than predicting no change, and those with a gap of over 6 eV were about 1.2 eV off. The work and the dipole are unchecked. About a fifth of the library was added after this comparison: most of its magnets, ordered alloys and semimetals, every crystal of over 24 atoms, and those with Pr, Nd or a noble gas.", "properties": {"valence offset": {"bar": "missed, with a mean error in a change of 0.92 eV, against a bar of 0.35 and 1.76 for predicting no change", "least_change_taken_as_resolved": "0.95 eV"}, "conduction offset": {"bar": "missed, with a mean error in a change of 0.70 eV, against a bar of 0.35 and 1.42 for predicting no change", "least_change_taken_as_resolved": "0.95 eV"}}}, "warnings": ["Under this face, AlInAs₂'s ordered cell has planes with unlike shares of In and Al, where a random alloy's are alike. So its bare levels and the values belong to this ordering and ending, and needn't be the alloy's.", "AlInAs₂ is a small ordered cell, which stands for a crystal whose mixed atoms are usually disordered. Its gap and band edges may differ from a random one's by a few tenths of an eV.", "Nothing tests how far the two crystals would react in time, or whether this interface could be grown. Other faces, endings or oxygen contents can give very different values."], "substrate": {"formula": "AlInAs2", "space_group": "P-4m2", "lattice_lengths_A": [4.14, 4.14, 5.898], "face": "(100)", "cells_in_the_ending": 1, "outer_planes_before_relaxing": "InAs, AlAs at 2.1 Å", "on_the_relaxed_bare_face": "each element's outermost atom lies at a depth of 0.0 Å for As, 0.7 Å for In and 2.2 Å for Al", "hse06_gap_eV": 1.4, "r2scan_rvv10_gap_without_spin_orbit_coupling_eV": 1.22, "spin_orbit_coupling_included": true, "bare_ionisation_energy_eV": 5.33, "bare_electron_affinity_eV": 3.93}, "film": {"formula": "InSe", "space_group": "P6_3/mmc", "lattice_lengths_A": [4.026, 4.026, 16.911], "face": "(0001)", "cells_in_the_ending": 1, "outer_planes_before_relaxing": "Se, In at 1.3 Å", "on_the_relaxed_bare_face": "each element's outermost atom lies at a depth of 0.0 Å for Se and 1.2 Å for In", "note": "The lattice lengths are the unstrained crystal's, and the bare levels the strained film's.", "hse06_gap_eV": 1.12, "r2scan_rvv10_gap_without_spin_orbit_coupling_eV": 0.81, "spin_orbit_coupling_included": true, "bare_ionisation_energy_eV": 5.72, "bare_electron_affinity_eV": 4.6}, "fit": "10 cells of InSe(0001) on 6 of AlInAs₂(100), with [1-100] along [011], in 146.5 Å² and 264 atoms; the film is strained by +3.4% and +1.0% in the plane and −1.3% along its normal", "values": {"valence_offset_eV": -0.41, "conduction_offset_eV": -0.68, "work_of_separation_J_per_m2": 0.2, "shortest_distance_across_A": 3.44, "interface_dipole_eV": -0.02, "alignment": "staggered (type II), with the lower conduction edge in InSe and the higher valence edge in AlInAs₂"}, "standard_errors": {"work_of_separation_J_per_m2": 0.01, "valence_offset_eV": 0.07, "conduction_offset_eV": 0.07, "interface_dipole_eV": 0.02, "shortest_distance_across_A": 0.02}, "definitions": {"valence_offset_eV": "The film's valence edge less the substrate's.", "conduction_offset_eV": "The film's conduction edge less the substrate's.", "work_of_separation_J_per_m2": "The energy to part the interface into two relaxed slabs, with the film still strained.", "shortest_distance_across_A": "The shortest distance between an atom of the substrate and one of the film.", "interface_dipole_eV": "How far joining raises the film's levels against the substrate's, from where a common vacuum level puts them.", "standard_errors": "Rough allowances for tied endings, a field in a slab, charge in r²SCAN's bands or a semimetal's gap on the k-mesh. They aren't statistical, and leave out the method's own error."}, "search": ["the learned potential PET-MAD, with D3's dispersion, relaxed 32 placings of 2 pairs of endings, and has a work of separation of 0.18 J/m² for this one", "AlInAs₂ ends, before relaxing and in one cell of its face, in InAs, AlAs at 2.1 Å", "InSe ends, before relaxing and in one cell of its face, in Se, In at 1.3 Å", "AlInAs₂'s indices are on its ordered cell's axes, and its (100) is the (110) face of its parent zincblende"], "other_endings": ["in the same DFT with AlInAs₂ ending in AlAs, InAs at 2.1 Å, which ranks 0.01 J/m² behind: valence offset −0.27 eV, conduction offset −0.54 eV, dipole +0.01 eV and work of separation 0.18 J/m², with a bare ionisation energy of 5.44 eV for AlInAs₂ and Se–As nearest across (its joined cell's furthest atom, of Al, moved 0.61 Å)", "another pair of endings ties with the first, in this ranking or in the potential's alone, so its values could have come first"], "bonding": "shortest distance across 3.44 Å (Se–As, the film's atom first); contacts within 1.17 times their covalent radii and 0.7 Å of both atoms' shortest: none", "structure": {"cell_A": [[4.14, 5.898, 0.0], [-16.559, 11.796, 0.0], [0.0, 0.0, 61.44]], "symbols": "Al As In As Al As In As Al As In As Al As In As Al As In As Al As In As Al As In As Al As In As Al As In As Al As In As Al As In As Al As In As Al As In As Al As In As Al As In As Al As In As Al As In As Al As In As Al As In As Al As In As Al As In As Al As In As Al As In As Al As In As Al As In As Al As In As Al As In As Al As In As Al As In As Al As In As Al As In As Al As In As Al As In As Al As In As Al As In As Al As In As Se In In Se Se In In Se Se In In Se Se In In Se Se In In Se Se In In Se Se In In Se Se In In Se Se In In Se Se In In Se Se In In Se Se In In Se Se In In Se Se In In Se Se In In Se Se In In Se Se In In Se Se In In Se Se In In Se Se In In Se Se In In Se Se In In Se Se In In Se Se In In Se Se In In Se Se In In Se Se In In Se Se In In Se Se In In Se Se In In Se", "substrate_atoms": 144, "positions_from_the_learned_potential_A": [[-10.35, 14.35, 7.29], [-12.42, 13.27, 6.55], [-12.42, 11.83, 8.78], [-10.35, 16.12, 8.96], [-10.35, 14.73, 11.0], [-12.42, 13.37, 10.95], [-12.42, 11.8, 13.04], [-10.35, 16.09, 13.04], [-10.35, 14.75, 15.11], [-12.42, 13.4, 15.11], [-12.42, 11.8, 17.18], [-10.35, 16.09, 17.18], [-10.35, 14.75, 19.25], [-12.42, 13.4, 19.25], [-12.42, 11.8, 21.32], [-10.35, 16.09, 21.32], [-10.35, 14.75, 23.39], [-12.42, 13.4, 23.39], [-12.41, 11.79, 25.45], [-10.34, 16.08, 25.46], [-10.33, 14.76, 27.56], [-12.41, 13.41, 27.55], [-12.4, 11.39, 29.16], [-10.33, 15.87, 29.74], [-6.21, 8.45, 7.29], [-8.28, 7.37, 6.55], [-8.28, 5.93, 8.78], [-6.21, 10.22, 8.96], [-6.21, 8.83, 11.0], [-8.28, 7.47, 10.95], [-8.28, 5.9, 13.04], [-6.21, 10.2, 13.04], [-6.21, 8.85, 15.11], [-8.28, 7.5, 15.11], [-8.28, 5.9, 17.18], [-6.21, 10.2, 17.18], [-6.21, 8.85, 19.25], [-8.28, 7.5, 19.25], [-8.28, 5.9, 21.32], [-6.21, 10.2, 21.32], [-6.21, 8.85, 23.39], [-8.28, 7.5, 23.39], [-4.14, 11.79, 25.46], [-6.2, 10.17, 25.48], [-6.21, 8.86, 27.61], [-8.28, 7.51, 27.55], [-4.16, 11.4, 29.18], [-6.21, 9.98, 29.79], [-10.35, 8.45, 7.29], [-8.28, 13.27, 6.55], [-8.28, 11.83, 8.78], [-10.35, 10.22, 8.96], [-10.35, 8.83, 11.0], [-8.28, 13.37, 10.95], [-8.28, 11.8, 13.04], [-10.35, 10.2, 13.04], [-10.35, 8.85, 15.11], [-8.28, 13.4, 15.11], [-8.28, 11.8, 17.18], [-10.35, 10.2, 17.18], [-10.35, 8.85, 19.25], [-8.28, 13.4, 19.25], [-8.28, 11.8, 21.32], [-10.35, 10.2, 21.32], [-10.35, 8.85, 23.39], [-8.28, 13.4, 23.39], [-8.27, 11.78, 25.44], [-10.34, 10.17, 25.48], [-10.35, 8.87, 27.61], [-8.27, 13.4, 27.54], [-8.27, 11.38, 29.16], [-10.34, 9.99, 29.81], [-2.07, 8.45, 7.29], [-4.14, 7.37, 6.55], [-4.14, 5.93, 8.78], [-2.07, 10.22, 8.96], [-2.07, 8.83, 11.0], [-4.14, 7.47, 10.95], [-4.14, 5.9, 13.04], [-2.07, 10.2, 13.04], [-2.07, 8.85, 15.11], [-4.14, 7.5, 15.11], [-4.14, 5.9, 17.18], [-2.07, 10.2, 17.18], [-2.07, 8.85, 19.25], [-4.14, 7.5, 19.25], [-4.14, 5.9, 21.32], [-2.07, 10.2, 21.32], [-2.07, 8.85, 23.39], [-4.14, 7.5, 23.39], [-4.14, 5.89, 25.45], [-2.07, 10.17, 25.47], [-2.1, 8.87, 27.59], [-4.15, 7.49, 27.55], [-4.17, 5.47, 29.17], [-2.11, 9.98, 29.78], [-14.49, 14.35, 7.29], [-0.0, 1.47, 6.55], [0.0, 0.03, 8.78], [2.07, 4.32, 8.96], [-14.49, 14.73, 11.0], [-0.0, 1.58, 10.95], [0.0, 0.0, 13.04], [2.07, 4.3, 13.04], [2.07, 2.95, 15.11], [0.0, 1.6, 15.11], [0.0, 0.0, 17.18], [2.07, 4.3, 17.18], [2.07, 2.95, 19.25], [0.0, 1.6, 19.25], [0.0, 0.0, 21.32], [2.07, 4.3, 21.32], [2.07, 2.95, 23.39], [0.0, 1.6, 23.39], [-12.42, 17.69, 25.44], [2.07, 4.28, 25.47], [2.07, 2.97, 27.59], [0.0, 1.62, 27.54], [-12.4, 17.28, 29.13], [2.07, 4.12, 29.76], [-2.07, 2.56, 7.29], [-0.0, 7.37, 6.55], [0.0, 5.93, 8.78], [-2.07, 4.32, 8.96], [-2.07, 2.93, 11.0], [-0.0, 7.47, 10.95], [-0.0, 5.9, 13.04], [-2.07, 4.3, 13.04], [-2.07, 2.95, 15.11], [0.0, 7.5, 15.11], [-0.0, 5.9, 17.18], [-2.07, 4.3, 17.18], [-2.07, 2.95, 19.25], [0.0, 7.5, 19.25], [-0.0, 5.9, 21.32], [-2.07, 4.3, 21.32], [-2.07, 2.95, 23.39], [0.0, 7.5, 23.39], [-0.01, 5.89, 25.44], [-2.08, 4.27, 25.47], [-2.09, 2.95, 27.58], [-0.03, 7.5, 27.54], [-0.03, 5.47, 29.14], [-2.09, 4.06, 29.77], [-4.7, 7.65, 54.89], [-2.34, 7.46, 53.67], [-2.33, 7.46, 50.87], [-4.7, 7.64, 49.65], [-2.33, 7.46, 46.54], [-4.69, 7.64, 45.32], [-4.69, 7.66, 42.53], [-2.33, 7.47, 41.31], [-4.7, 7.65, 38.2], [-2.34, 7.46, 36.99], [-2.32, 7.49, 34.2], [-4.65, 7.64, 32.9], [-1.39, 5.29, 54.89], [0.97, 5.1, 53.67], [0.98, 5.1, 50.87], [-1.38, 5.29, 49.65], [0.98, 5.1, 46.54], [-1.38, 5.28, 45.32], [-1.38, 5.3, 42.53], [0.98, 5.11, 41.31], [-1.39, 5.29, 38.2], [0.98, 5.11, 36.99], [1.02, 5.12, 34.2], [-1.33, 5.32, 33.0], [-0.97, 9.42, 54.89], [-2.75, 3.33, 53.67], [-2.75, 3.33, 50.87], [-0.97, 9.41, 49.65], [-2.75, 3.33, 46.54], [-0.97, 9.41, 45.32], [-0.96, 9.43, 42.53], [-2.74, 3.34, 41.31], [-0.97, 9.42, 38.2], [-2.74, 3.33, 36.98], [-2.69, 3.33, 34.19], [-0.91, 9.42, 33.01], [1.92, 2.93, 54.89], [-12.27, 14.54, 53.67], [-12.27, 14.54, 50.87], [1.93, 2.93, 49.65], [-12.27, 14.54, 46.54], [1.93, 2.93, 45.32], [1.93, 2.94, 42.53], [-12.26, 14.55, 41.31], [1.93, 2.93, 38.2], [-12.27, 14.54, 37.0], [-12.29, 14.49, 34.22], [1.9, 2.89, 33.03], [2.34, 7.06, 54.89], [0.56, 0.97, 53.67], [0.56, 0.97, 50.87], [2.34, 7.05, 49.65], [0.57, 0.97, 46.54], [2.35, 7.05, 45.32], [2.35, 7.07, 42.53], [0.57, 0.98, 41.31], [2.34, 7.06, 38.2], [0.55, 0.98, 37.02], [0.52, 0.98, 34.26], [2.37, 7.05, 32.92], [-11.32, 12.37, 54.89], [-8.96, 12.18, 53.67], [-8.96, 12.18, 50.87], [-11.32, 12.36, 49.65], [-8.96, 12.18, 46.54], [-11.32, 12.36, 45.32], [-11.31, 12.37, 42.53], [-8.95, 12.19, 41.31], [-11.32, 12.37, 38.2], [-8.97, 12.18, 36.98], [-9.0, 12.17, 34.18], [-11.36, 12.35, 32.91], [-10.91, 16.49, 54.89], [-12.69, 10.41, 53.67], [-12.68, 10.41, 50.87], [-10.91, 16.49, 49.65], [-12.68, 10.41, 46.54], [-10.9, 16.49, 45.32], [-10.9, 16.5, 42.53], [-12.68, 10.42, 41.31], [-10.91, 16.49, 38.2], [-12.68, 10.41, 36.97], [-12.7, 10.38, 34.17], [-10.97, 16.5, 33.06], [-8.01, 10.01, 54.89], [-5.65, 9.82, 53.67], [-5.65, 9.82, 50.87], [-8.01, 10.0, 49.65], [-5.64, 9.82, 46.54], [-8.0, 10.0, 45.32], [-8.0, 10.02, 42.53], [-5.64, 9.83, 41.31], [-8.01, 10.01, 38.2], [-5.64, 9.82, 36.96], [-5.64, 9.81, 34.13], [-8.03, 10.0, 32.97], [-7.6, 14.13, 54.89], [-9.38, 8.05, 53.67], [-9.37, 8.05, 50.87], [-7.59, 14.13, 49.65], [-9.37, 8.05, 46.54], [-7.59, 14.13, 45.32], [-7.59, 14.14, 42.53], [-9.37, 8.06, 41.31], [-7.6, 14.13, 38.2], [-9.38, 8.05, 36.97], [-9.41, 8.03, 34.16], [-7.64, 14.1, 32.91], [-4.29, 11.78, 54.89], [-6.07, 5.69, 53.67], [-6.06, 5.69, 50.87], [-4.28, 11.77, 49.65], [-6.06, 5.69, 46.54], [-4.28, 11.77, 45.32], [-4.28, 11.78, 42.53], [-6.05, 5.7, 41.31], [-4.28, 11.78, 38.2], [-6.06, 5.7, 36.98], [-6.03, 5.71, 34.16], [-4.26, 11.79, 32.91]], "relaxed_positions_A": [[-10.35, 14.35, 7.29], [-12.42, 13.27, 6.55], [-12.42, 11.83, 8.78], [-10.35, 16.12, 8.96], [-10.35, 14.73, 11.0], [-12.42, 13.37, 10.95], [-12.42, 11.8, 13.04], [-10.35, 16.09, 13.04], [-10.35, 14.75, 15.11], [-12.42, 13.4, 15.11], [-12.42, 11.8, 17.18], [-10.35, 16.09, 17.18], [-10.35, 14.75, 19.25], [-12.42, 13.4, 19.25], [-12.42, 11.8, 21.32], [-10.35, 16.09, 21.32], [-10.35, 14.75, 23.39], [-12.42, 13.4, 23.39], [-12.42, 11.8, 25.46], [-10.35, 16.08, 25.46], [-10.33, 14.76, 27.55], [-12.41, 13.41, 27.55], [-12.4, 11.4, 29.18], [-10.33, 15.88, 29.73], [-6.21, 8.45, 7.29], [-8.28, 7.37, 6.55], [-8.28, 5.93, 8.78], [-6.21, 10.22, 8.96], [-6.21, 8.83, 11.0], [-8.28, 7.47, 10.95], [-8.28, 5.9, 13.04], [-6.21, 10.2, 13.04], [-6.21, 8.85, 15.11], [-8.28, 7.5, 15.11], [-8.28, 5.9, 17.18], [-6.21, 10.2, 17.18], [-6.21, 8.85, 19.25], [-8.28, 7.5, 19.25], [-8.28, 5.9, 21.32], [-6.21, 10.2, 21.32], [-6.21, 8.85, 23.39], [-8.28, 7.5, 23.39], [-4.14, 11.8, 25.46], [-6.21, 10.17, 25.47], [-6.21, 8.87, 27.6], [-8.28, 7.51, 27.56], [-4.16, 11.42, 29.2], [-6.21, 9.99, 29.79], [-10.35, 8.45, 7.29], [-8.28, 13.27, 6.55], [-8.28, 11.83, 8.78], [-10.35, 10.22, 8.96], [-10.35, 8.83, 11.0], [-8.28, 13.37, 10.95], [-8.28, 11.8, 13.04], [-10.35, 10.2, 13.04], [-10.35, 8.85, 15.11], [-8.28, 13.4, 15.11], [-8.28, 11.8, 17.18], [-10.35, 10.2, 17.18], [-10.35, 8.85, 19.25], [-8.28, 13.4, 19.25], [-8.28, 11.8, 21.32], [-10.35, 10.2, 21.32], [-10.35, 8.85, 23.39], [-8.28, 13.4, 23.39], [-8.27, 11.79, 25.45], [-10.35, 10.18, 25.48], [-10.34, 8.87, 27.6], [-8.27, 13.4, 27.54], [-8.27, 11.39, 29.18], [-10.34, 9.99, 29.8], [-2.07, 8.45, 7.29], [-4.14, 7.37, 6.55], [-4.14, 5.93, 8.78], [-2.07, 10.22, 8.96], [-2.07, 8.83, 11.0], [-4.14, 7.47, 10.95], [-4.14, 5.9, 13.04], [-2.07, 10.2, 13.04], [-2.07, 8.85, 15.11], [-4.14, 7.5, 15.11], [-4.14, 5.9, 17.18], [-2.07, 10.2, 17.18], [-2.07, 8.85, 19.25], [-4.14, 7.5, 19.25], [-4.14, 5.9, 21.32], [-2.07, 10.2, 21.32], [-2.07, 8.85, 23.39], [-4.14, 7.5, 23.39], [-4.15, 5.89, 25.46], [-2.08, 10.18, 25.47], [-2.09, 8.87, 27.58], [-4.15, 7.5, 27.55], [-4.16, 5.49, 29.18], [-2.1, 9.99, 29.76], [-14.49, 14.35, 7.29], [-0.0, 1.47, 6.55], [0.0, 0.03, 8.78], [2.07, 4.32, 8.96], [-14.49, 14.73, 11.0], [-0.0, 1.58, 10.95], [0.0, 0.0, 13.04], [2.07, 4.3, 13.04], [2.07, 2.95, 15.11], [0.0, 1.6, 15.11], [0.0, 0.0, 17.18], [2.07, 4.3, 17.18], [2.07, 2.95, 19.25], [0.0, 1.6, 19.25], [0.0, 0.0, 21.32], [2.07, 4.3, 21.32], [2.07, 2.95, 23.39], [0.0, 1.6, 23.39], [-12.42, 17.69, 25.46], [2.07, 4.28, 25.46], [2.08, 2.98, 27.58], [0.01, 1.62, 27.54], [-12.4, 17.3, 29.15], [2.07, 4.13, 29.75], [-2.07, 2.56, 7.29], [-0.0, 7.37, 6.55], [0.0, 5.93, 8.78], [-2.07, 4.32, 8.96], [-2.07, 2.93, 11.0], [-0.0, 7.47, 10.95], [0.0, 5.9, 13.04], [-2.07, 4.3, 13.04], [-2.07, 2.95, 15.11], [0.0, 7.5, 15.11], [0.0, 5.9, 17.18], [-2.07, 4.3, 17.18], [-2.07, 2.95, 19.25], [0.0, 7.5, 19.25], [0.0, 5.9, 21.32], [-2.07, 4.3, 21.32], [-2.07, 2.95, 23.39], [0.0, 7.5, 23.39], [-0.01, 5.89, 25.45], [-2.08, 4.27, 25.47], [-2.09, 2.95, 27.57], [-0.02, 7.5, 27.54], [-0.03, 5.48, 29.16], [-2.09, 4.06, 29.76], [-4.7, 7.64, 54.89], [-2.34, 7.46, 53.67], [-2.33, 7.46, 50.87], [-4.69, 7.64, 49.65], [-2.33, 7.46, 46.54], [-4.69, 7.64, 45.32], [-4.69, 7.65, 42.52], [-2.33, 7.47, 41.3], [-4.7, 7.64, 38.19], [-2.34, 7.46, 36.99], [-2.32, 7.48, 34.21], [-4.66, 7.64, 32.91], [-1.39, 5.28, 54.89], [0.98, 5.1, 53.67], [0.98, 5.1, 50.87], [-1.38, 5.28, 49.65], [0.98, 5.1, 46.54], [-1.38, 5.28, 45.32], [-1.38, 5.29, 42.52], [0.99, 5.11, 41.3], [-1.38, 5.28, 38.19], [0.98, 5.1, 36.99], [1.02, 5.11, 34.2], [-1.34, 5.32, 33.01], [-0.97, 9.41, 54.89], [-2.75, 3.33, 53.67], [-2.75, 3.33, 50.87], [-0.97, 9.41, 49.65], [-2.74, 3.33, 46.54], [-0.96, 9.41, 45.32], [-0.96, 9.42, 42.52], [-2.74, 3.34, 41.3], [-0.97, 9.41, 38.19], [-2.74, 3.33, 36.98], [-2.7, 3.33, 34.19], [-0.92, 9.42, 33.01], [1.93, 2.93, 54.89], [-12.27, 14.54, 53.67], [-12.27, 14.53, 50.87], [1.93, 2.92, 49.65], [-12.27, 14.53, 46.54], [1.93, 2.92, 45.32], [1.94, 2.93, 42.52], [-12.26, 14.55, 41.3], [1.93, 2.92, 38.19], [-12.27, 14.53, 36.99], [-12.3, 14.5, 34.22], [1.91, 2.89, 33.03], [2.34, 7.05, 54.89], [0.56, 0.97, 53.67], [0.57, 0.97, 50.87], [2.34, 7.05, 49.65], [0.57, 0.97, 46.54], [2.35, 7.05, 45.32], [2.35, 7.06, 42.52], [0.57, 0.98, 41.3], [2.34, 7.05, 38.19], [0.56, 0.97, 37.01], [0.53, 0.98, 34.25], [2.36, 7.05, 32.94], [-11.32, 12.36, 54.89], [-8.96, 12.18, 53.67], [-8.96, 12.17, 50.87], [-11.32, 12.36, 49.65], [-8.95, 12.17, 46.54], [-11.31, 12.36, 45.32], [-11.31, 12.37, 42.52], [-8.95, 12.19, 41.3], [-11.32, 12.36, 38.19], [-8.97, 12.18, 36.98], [-8.99, 12.17, 34.18], [-11.36, 12.36, 32.93], [-10.91, 16.49, 54.89], [-12.69, 10.41, 53.67], [-12.68, 10.4, 50.87], [-10.9, 16.49, 49.65], [-12.68, 10.4, 46.54], [-10.9, 16.49, 45.32], [-10.9, 16.5, 42.52], [-12.68, 10.42, 41.3], [-10.91, 16.49, 38.19], [-12.68, 10.41, 36.97], [-12.7, 10.39, 34.17], [-10.96, 16.5, 33.06], [-8.01, 10.0, 54.89], [-5.65, 9.82, 53.67], [-5.64, 9.81, 50.87], [-8.0, 10.0, 49.65], [-5.64, 9.81, 46.54], [-8.0, 10.0, 45.32], [-8.0, 10.01, 42.52], [-5.64, 9.83, 41.3], [-8.01, 10.0, 38.19], [-5.64, 9.82, 36.96], [-5.64, 9.81, 34.13], [-8.04, 10.0, 32.98], [-7.6, 14.13, 54.89], [-9.37, 8.05, 53.67], [-9.37, 8.05, 50.87], [-7.59, 14.13, 49.65], [-9.37, 8.05, 46.54], [-7.59, 14.13, 45.32], [-7.59, 14.14, 42.52], [-9.36, 8.06, 41.3], [-7.59, 14.13, 38.19], [-9.38, 8.04, 36.97], [-9.41, 8.04, 34.17], [-7.63, 14.1, 32.93], [-4.28, 11.77, 54.89], [-6.06, 5.69, 53.67], [-6.06, 5.69, 50.87], [-4.28, 11.77, 49.65], [-6.06, 5.69, 46.54], [-4.28, 11.77, 45.32], [-4.27, 11.78, 42.52], [-6.05, 5.7, 41.3], [-4.28, 11.77, 38.19], [-6.06, 5.69, 36.97], [-6.04, 5.71, 34.17], [-4.27, 11.79, 32.92]], "largest_force_eV_per_A": 0.016}, "run_times": ["structure search with the learned potential PET-MAD and D3 (264 atoms): 318 s on 16 vCPUs (Intel Xeon).", "r²SCAN+rVV10 potentials and edges of a bulk crystal in our DFT code, 2 runs (4 to 8 atoms): 4 to 8 s each on 16 vCPUs (AMD EPYC, Intel Xeon).", "HSE06 band edges of a bulk crystal in our DFT code, 2 runs (4 to 8 atoms): 7 to 14 s each on 16 vCPUs (AMD EPYC, Intel Xeon).", "r²SCAN+rVV10 relaxation of a slab in our DFT code, 4 runs (120 to 264 atoms): 54 to 1,647 s each on 16 vCPUs (AMD EPYC).", "r²SCAN+rVV10 single point of a slab in our DFT code, 2 runs (264 atoms): 333 to 496 s each on 60 vCPUs (AMD EPYC).", "r²SCAN+rVV10 single point of a slab in our DFT code, 3 runs (120 to 144 atoms): 133 to 337 s each on 16 vCPUs (AMD EPYC).", "r²SCAN+rVV10 relaxation of a slab in our DFT code (264 atoms): 496 s on 60 vCPUs (AMD EPYC).", "r²SCAN+rVV10 relaxation of a slab in our DFT code, with no result as it stopped with an error, 2 runs: 312 to 329 s each on 16 vCPUs (AMD EPYC)."]}